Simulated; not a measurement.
{"title": "Ordered monolayers of R–SH (R = butyl) on bare Ru(10-10)", "method": "Plane-wave PAW DFT in VASP 6.6.1, at 0 K with no vibrations. rev-vdW-DF2 relaxed the structures, and r²SCAN+rVV10, optB88-vdW and BEEF-vdW are single points on those. The three vdW-DFs use VASP's recommended PAW datasets at 500 eV, and r²SCAN+rVV10 harder ones at 600 eV. The single points have real-space projectors, a dipole correction and on a metal a finer mesh of k-points than the relaxations. Smearing is Gaussian, of 0.15 eV on a metal and otherwise 0.03, and energies are extrapolated to none. At each density, rigid molecules with extended chains were packed from random starts, the learned potential PET-MAD-S with D3 relaxed and varied the best of those, and DFT relaxed the lowest few. The free molecule is the lowest of up to four conformers, with its chain extended. Where a layer seemed to lie too high it had a further start, which was built from a like layer with another tail or on a like face, or came from a longer search on the potential.", "known_errors": "This kind of calculation missed our marks against measured monolayers, each of which was compared at its measured density, or else at the one with the lowest energy per molecule. For 33 layers the change of work function was off by 0.5 to 0.6 eV (69 to 87%, by the functional), mostly too negative, which is about as poor as guessing one value. Only 8 of those were measured from a clean face, and there rev-vdW-DF2 was off by 0.4 eV (56%). The tilts of 22 were off by 23° (109%), mostly too large. The thicknesses of 13 were off by 18%, and the densities of 18 by 19%, both mostly too small. The energies are unchecked. A second, harder search of 55 random layers found a packing over 0.1 eV lower for 3 of them, by up to 0.3 eV (16%). It moved their changes of work function, which depend strongly on the packing, by about 0.14 eV (12%) on average, and by up to 1.6 eV. Finer k-points moved 16 layers' energies by at most 0.02 eV (0.3% on average). The layer is a perfect crystal with at most three molecules in its cell, on a flat face. So small a cell can space the heads unevenly, which overstates a layer's crowding. A real layer has disordered chains, domains and pinholes, and may rebuild the face, as thiolates do on Cu, Ag and Au by binding adatoms. The search started from the stated form of the head, with acidic protons free to move, so another form may be lower. No barrier to forming the layer, or to its falling apart, was calculated. The energies leave out the entropy that a gas loses on binding, and any solvent, so they don't by themselves say which density forms. ", "face": {"name": "bare Ru(10-10)", "made": "The slab was cut from the bulk crystal, with 8 atomic layers. The lowest 4 are held at the bulk's places. It keeps the lattice constants of r²SCAN+rVV10, and was relaxed again in each layer's own cell.", "caveat": "In r²SCAN+rVV10 this slab is slightly lower with weak magnetic moments, which are probably an artefact of the functional. The values here are with no spin."}, "molecule": {"formula": "C₄H₁₀S", "smiles": "SCCCC", "R": "butyl"}, "equation": "R–SH → RS* + ½ H₂", "notation": "* marks what is on the face, and a negative energy is downhill from the clean face and the gas. A tilt is from the face's normal, and the thickness runs from the clean face's highest atom to each molecule's highest, both other than H, and is averaged over the cell's molecules. The change of work function is that of the vacuum level over the face, against that under the slab.", "layers": [{"molecules_per_nm²": 4.36, "area_per_molecule_Å²": 22.9, "molecules_in_the_cell": 1, "k_points": "9×9", "energy_of_the_equation_per_molecule_eV": {"rev-vdW-DF2": -2.67, "r²SCAN+rVV10": -2.8, "optB88-vdW": -2.75, "BEEF-vdW": -2.23}, "energy_per_area_in_rev-vdW-DF2_eV_per_nm²": -11.6, "change_of_work_function_eV": {"rev-vdW-DF2": -1.11, "r²SCAN+rVV10": -1.01, "optB88-vdW": -1.07, "BEEF-vdW": -0.93}, "work_function_of_the_clean_slab_eV": {"rev-vdW-DF2": 5.1, "r²SCAN+rVV10": 4.84, "optB88-vdW": 5.04, "BEEF-vdW": 4.96}, "tilt_of_each_tail_degrees": [42], "thickness_Å": 5.8, "gauche_bonds_within_the_cell's_tails": 0, "each_molecule's_bonds_to_the_face_Å": ["S–Ru 2.35, S–Ru 2.35"], "packings_relaxed_with_the_potential": 58, "DFT's_other_packings_above_it_eV_per_molecule": [0.17, 0.24]}, {"molecules_per_nm²": 3.49, "area_per_molecule_Å²": 28.7, "molecules_in_the_cell": 2, "k_points": "4×8", "energy_of_the_equation_per_molecule_eV": {"rev-vdW-DF2": -2.67, "r²SCAN+rVV10": -2.81, "optB88-vdW": -2.74, "BEEF-vdW": -2.23}, "energy_per_area_in_rev-vdW-DF2_eV_per_nm²": -9.3, "change_of_work_function_eV": {"rev-vdW-DF2": -0.93, "r²SCAN+rVV10": -0.85, "optB88-vdW": -0.9, "BEEF-vdW": -0.76}, "work_function_of_the_clean_slab_eV": {"rev-vdW-DF2": 5.04, "r²SCAN+rVV10": 4.83, "optB88-vdW": 5.04, "BEEF-vdW": 4.96}, "tilt_of_each_tail_degrees": [46, 59], "thickness_Å": 5.2, "gauche_bonds_within_the_cell's_tails": 0, "each_molecule's_bonds_to_the_face_Å": ["S–Ru 2.35, S–Ru 2.36", "S–Ru 2.34, S–Ru 2.36"], "packings_relaxed_with_the_potential": 72, "DFT's_other_packings_above_it_eV_per_molecule": [0.03, 0.05, 0.07]}], "between_the_densities": {"molecules_per_nm²_with_the_lowest_energy_per_molecule": {"rev-vdW-DF2": 3.49, "r²SCAN+rVV10": 3.49, "optB88-vdW": 4.36, "BEEF-vdW": 3.49}, "one_density_is_within_0.05_eV_of_the_lowest_in_every_method": true, "energy_of_each_added_molecule_eV": {"from 3.49 to 4.36 per nm²": {"rev-vdW-DF2": -2.6, "r²SCAN+rVV10": -2.8, "optB88-vdW": -2.8, "BEEF-vdW": -2.2}}, "note": "An added molecule's energy is a small difference between two layers, which magnifies their errors several times."}, "structure_of_one_layer": {"molecules_per_nm²": 4.36, "cell_Å": [[-2.697, 4.252, 0.0], [-2.697, -4.252, 0.0], [0.0, 0.0, 36.0]], "atoms_Å": ["Ru -2.70 -3.19 1.00 held", "Ru -1.35 -1.06 1.78 held", "Ru -4.05 1.06 3.34 held", "Ru -2.70 3.19 4.11 held", "Ru -2.70 1.06 5.73", "Ru -4.05 -1.07 6.50", "Ru -1.35 1.02 8.03", "Ru -2.73 -1.06 8.77", "Ru -2.70 1.06 1.00 held", "Ru -4.05 -1.06 1.78 held", "Ru -1.35 1.06 3.34 held", "Ru -2.70 -1.06 4.11 held", "Ru -2.70 -3.19 5.73", "Ru -1.35 -1.06 6.45", "Ru -4.05 1.10 8.03", "Ru -2.67 3.18 8.77", "S -1.35 -5.44 10.71", "C -1.36 -3.90 11.71", "C -2.58 -3.87 12.62", "C -2.51 -2.74 13.65", "C -3.75 -2.70 14.54", "H -1.33 -3.03 11.03", "H -0.42 -3.91 12.29", "H -3.48 -3.75 11.99", "H -2.68 -4.84 13.15", "H -1.61 -2.87 14.27", "H -2.39 -1.78 13.12", "H -4.66 -2.56 13.94", "H -3.70 -1.87 15.27", "H -3.86 -3.64 15.11"]}, "run_times": ["rev-vdW-DF2 relaxation of a molecule in VASP, with the learned potential PET-MAD-S choosing the steps, 2 runs (15 atoms): 190 to 277 s each on 32 vCPUs (AMD EPYC).", "single points of a molecule in VASP, in rev-vdW-DF2, optB88-vdW, BEEF-vdW (15 atoms): 207 s on 32 vCPUs (Intel Xeon).", "single points of a molecule in VASP, in r²SCAN+rVV10 (15 atoms): 176 s on 32 vCPUs (Intel Xeon).", "rev-vdW-DF2 relaxation of a molecule in VASP, with the learned potential PET-MAD-S choosing the steps (2 atoms): 160 s on 8 vCPUs (AMD EPYC).", "single points of a molecule in VASP, in rev-vdW-DF2, optB88-vdW, BEEF-vdW (2 atoms): 206 s on 8 vCPUs (AMD EPYC).", "single points of a molecule in VASP, in r²SCAN+rVV10 (2 atoms): 183 s on 8 vCPUs (AMD EPYC).", "search over packings with the learned potential PET-MAD-S and D3 (30 atoms): 105 s on 16 vCPUs (Intel Xeon).", "rev-vdW-DF2 relaxation in VASP, with the learned potential PET-MAD-S choosing the steps, 8 runs (16 to 40 atoms): 923 to 10,840 s each on 16 vCPUs (AMD EPYC, Intel Xeon).", "single points in VASP, in rev-vdW-DF2, optB88-vdW, BEEF-vdW, 4 runs (16 to 40 atoms): 2,280 to 9,264 s each on 16 vCPUs (AMD EPYC, Intel Xeon).", "single points in VASP, in r²SCAN+rVV10, 4 runs (16 to 68 atoms): 3,032 to 8,408 s each on 32 vCPUs (AMD EPYC, Intel Xeon).", "single points in VASP, in rev-vdW-DF2, with spin (30 atoms): 1,540 s on 16 vCPUs (AMD EPYC).", "search over packings with the learned potential PET-MAD-S and D3 (68 atoms): 284 s on 32 vCPUs (Intel Xeon).", "rev-vdW-DF2 relaxation in VASP, with the learned potential PET-MAD-S choosing the steps, 4 runs (68 atoms): 2,382 to 3,872 s each on 32 vCPUs (AMD EPYC, Intel Xeon).", "single points in VASP, in rev-vdW-DF2, optB88-vdW, BEEF-vdW, 2 runs (68 atoms): 4,744 to 5,768 s each on 32 vCPUs (Intel Xeon).", "single points in VASP, in rev-vdW-DF2, with spin (68 atoms): 1,961 s on 32 vCPUs (Intel Xeon)."]}